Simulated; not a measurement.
{"formula": "Sc4In3Sn", "space_group": "Pmm2", "property": "orbital make-up of the electronic states", "method": {"name": "r²SCAN, with Löwdin's projections of the states", "program": "our DFT code", "known_error": "In our tests on 61 crystals, our DFT code and VASP agreed within 0.05 eV on a centre and 1 point on a share nine times in ten, but another choice of orbitals often changes a share by 10 to 60% of itself, and typically moves a centre by 0.1 eV, or by 0.3 for an early metal's d and 0.7 for a metal's p."}, "notes": ["Our DFT code projects the states on free atoms' orbitals, made orthogonal by Löwdin's method, and our own script averages over energy, so counts and shares are approximate.", "A shell's centre is the mean energy of the middle 80% of its filled states, over all its element's atoms, and its marks are the means around their 10% and 90% points. Its count includes its share of the bonds, so a formally empty shell has one too.", "Energies are from the Fermi level, and states are counted down to −17 eV. A shell may have gaps between its marks, so its centre is a mean and needn't be a level. Weight in a distant band can pull a mark far out, and the centre too.", "Densities of states are of both spins, and are converged to about 5%, except beside narrow peaks and in dips. Those at the Fermi level are averaged over about 0.1 eV, so beside a steep edge they take in its tail.", "The rest of the states lies in shells that aren't named, such as most elements' outer s, or in no orbital, as between the atoms. Most metals' empty p shells aren't projected on, so their neighbours' counts and shares take in part of that weight.", "The d shell of Sc is wide enough to take in part of the neighbours' states, so its weight in the filled states and at the Fermi level can be too high.", "These states are calculated without spin–orbit coupling, which would split In 5p and Sn 5p."], "structure": {"cell": {"a": 4.133, "b": 4.325, "c": 10.801}, "sites": [["Sc", "1a", 0, 0, 0], ["Sc", "1b", 0, 0.5, 0.5019], ["Sc", "1c", 0.5, 0, 0.2632], ["Sc", "1d", 0.5, 0.5, 0.7637], ["In", "1a", 0, 0, 0.7249], ["In", "1b", 0, 0.5, 0.2276], ["In", "1c", 0.5, 0, 0.5401], ["Sn", "1d", 0.5, 0.5, 0.0387]], "relaxed_in": "r²SCAN", "starting_structure": "a guess, made by putting other elements into a known structure and scaling its cell"}, "values": {"filled_shells": {"Sc 3d": {"electrons_per_atom": 1.8, "centre_eV": -1.31, "lower_mark_eV": -4.6, "upper_mark_eV": -0.1}, "In 5s": {"electrons_per_atom": 1.2, "centre_eV": -5.65, "lower_mark_eV": -8.1, "upper_mark_eV": -2.4}, "In 5p": {"electrons_per_atom": 2.6, "centre_eV": -2.14, "lower_mark_eV": -5.9, "upper_mark_eV": -0.6}, "Sn 5s": {"electrons_per_atom": 1.4, "centre_eV": -7.64, "lower_mark_eV": -9.2, "upper_mark_eV": -4.2}, "Sn 5p": {"electrons_per_atom": 3.2, "centre_eV": -2.52, "lower_mark_eV": -5.4, "upper_mark_eV": -1.0}}, "states_at_the_fermi_level_per_eV_per_atom": 0.85, "mean_states_per_eV_per_atom_in_ranges_from_the_fermi_level": {"−1.5 to 0 eV": 0.75, "−0.3 to 0 eV": 0.8, "0 to 0.3 eV": 0.76, "0 to 1.5 eV": 0.71}, "shares_at_the_fermi_level_percent": {"Sc 3d": 75, "In 5p": 17, "Sn 5p": 3, "In 5s": 1, "the rest": 4}, "states_at_the_fermi_level_per_eV_per_atom_of_its_element": {"Sc 3d": 1.27, "In 5s": 0.014, "In 5p": 0.38, "Sn 5s": 0.01, "Sn 5p": 0.23}}, "ground_state": {"method": "r²SCAN", "program": "our DFT code", "energy_above_hull_meV_per_atom": 96, "magnetic_order": "none"}, "notes_on_the_results": {"notes": ["Within 1.5 eV of the Fermi level the density of states, per eV and atom and averaged over about 0.1 eV, is highest (1.00) at the upper end of that range. Within 1.5 eV of the Fermi level it is lowest (0.55) at +1.00 eV."]}, "run_times": {"this_property": ["Our DFT code, r²SCAN single point with density of states (8 atoms, 288 k-points, 1,440-point k-mesh for the density of states): 44 s on 16 vCPUs (AMD EPYC)."]}}